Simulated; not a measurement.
{"formula": "K10Be4O9", "space_group": "P-1", "property": "effective masses", "method": {"name": "r²SCAN without spin–orbit coupling or phonons, as the bare bands' conductivity masses, averaged over each edge's carriers at 300 K", "program": "The DFT code and BoltzTraP2 26.3.1", "known_error": "We have no test on bands as narrow as its holes', whose masses depend strongly on the functional, and whose real carriers often hop as small polarons, while in our tests the electrons' masses of 12 semiconductors were 8% off HSE06's."}, "notes": ["A carrier's mass is the harmonic mean over directions.", "The distance to the next band is the least at one k-point, among the states within 0.1 eV of the edge.", "A density-of-states mass gives the effective density of states at 300 K, and can lie under the conductivity mass where a band isn't parabolic.", "Values are capped at 50 mₑ. A heavier mass is only rough, and the interpolation's noise can make it far too light.", "Coordinates of k are in the reciprocal axes of the conventional cell.", "The remaining notes are on the crystal's structure and ground state.", "The gap in r²SCAN is typically 20 to 30% too narrow, by our tests."], "structure": {"cell": {"a": 6.393, "b": 8.246, "c": 8.354, "alpha": 115.23, "beta": 108.17, "gamma": 91.96}, "sites": [["K", "2i", 0.0343, 0.0028, 0.3205], ["K", "2i", 0.0853, 0.4526, 0.8349], ["K", "2i", 0.2437, 0.4371, 0.5006], ["K", "2i", 0.3991, 0.2465, 0.0415], ["K", "2i", 0.4356, 0.8829, 0.63], ["Be", "2i", 0.1453, 0.8474, 0.9578], ["Be", "2i", 0.4341, 0.7146, 0.2408], ["O", "1a", 0, 0, 0], ["O", "2i", 0.1818, 0.7554, 0.7668], ["O", "2i", 0.2625, 0.7935, 0.1196], ["O", "2i", 0.3124, 0.196, 0.675], ["O", "2i", 0.3445, 0.5656, 0.2813]], "relaxed_in": "r²SCAN", "starting_structure": "a guess, made by putting other elements into another crystal's structure, and relaxing or resizing it with learned potentials"}, "values": {"electron_mass_mₑ": 0.48, "electron_masses_by_direction_mₑ": {"at 18° from the normal to the ac plane": 0.45, "at 15° from [10−1]": 0.48, "at 29° from [1−10]": 0.51}, "electron_density_of_states_mass_mₑ": 0.47, "effective_density_of_conduction_states_at_300_K_per_cm3": 8.2e+18, "conduction_bottom_at": "Γ", "distance_to_the_next_conduction_band_eV": 1.86, "hole_mass_mₑ": 21, "hole_masses_by_direction_mₑ": {"at 5° from the normal to the bc plane": 11, "at 7° from [011]": 28, "at 8° from [01−1]": "over 50"}, "hole_density_of_states_mass_mₑ": 12, "effective_density_of_valence_states_at_300_K_per_cm3": 1.1e+21, "valence_top_at": "zone-boundary point k = (0.5, 0.5, −0.5)", "distance_to_the_next_valence_band_eV": 0.0}, "ground_state": {"method": "r²SCAN", "program": "dft", "energy_above_hull_meV_per_atom": 6, "magnetic_order": "none"}, "notes_on_the_results": {"notes": ["Holes, whose edge lies at the zone-boundary point k = (0.5, 0.5, −0.5): 10.9 mₑ at 5° from the normal to the bc plane, 27.7 at 7° from [011] and 70 at 8° from [01−1], with a harmonic mean of 21.1. Their density-of-states mass, with all bands and valleys, is 12.1 mₑ. At the edge's own wavevector, the next band lies 0.07 eV lower. Among the states within 0.1 eV of the edge, that vertical distance falls to zero."]}, "run_times": {"this_property": ["r²SCAN single point with band energies, 5 runs (23 atoms, 36 k-points): from 11 s (bands at 82 k-points) to 32 s (bands at 320 k-points) on 16 vCPUs (Intel Xeon), summing to 1.7 min.", "BoltzTraP2, band interpolation and Boltzmann transport (23 atoms, 6 bands, 393 irreducible k-points): 6 s on 4 vCPUs (Intel Xeon).", "Together these used 28 vCPU-minutes."]}}